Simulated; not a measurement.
{"property": "migration barrier, by several methods", "host": "Ge", "host_structure": "diamond-cubic", "defect": "interstitial Sn", "charge": 0, "unpaired_electrons": 0, "definition": "The highest point of the lowest path that was found on which the guest can travel without end in at least one direction, counted from the defect's lowest form (a form is a relaxed local minimum), at a fixed charge and spin. As for diffusion in equilibrium, the path needn't pass through that form, though a guest that starts there has to get out of it first. The guest may take a host atom's site while that atom stays beside it (within 3.3 Å for the lowest form, unless the path has a lower one, and about 4.7 Å on the way, or 0.3 Å more in the larger cell). It leaves out the energy to form the defect, and any trapping at others. That path is r²SCAN's, for travel in all three dimensions. A rough first look in r²SCAN tried the charges +4, +2 and 0, and set aside +4, for which it had no lowest form that held its carriers. This one was taken as the lowest of the rest over part of the gap. It needn't be the stable one at a given Fermi level.", "in_every_method": "The structures are r²SCAN's, in fixed supercells on the host's r²SCAN lattice, and the other methods' values are at those. A method shares the doubts of those that it builds on. There is no zero-point, thermal or spin–orbit term, and the two functionals have no added dispersion term. The values are for supercells with no spin polarisation, and a state with opposite moments on two parts of the defect can be lower.", "check_against_measurements": "The measured barriers were of guests and vacancies, mostly in silicon, all under 2.1 eV, and none of a halogen. RPA+ and CCSD(T) came no nearer than r²SCAN. The search can miss a lower form or path, which no later method would mend, and a measured barrier can include trapping or be along a harder direction.", "methods": [{"method": "r²SCAN", "program": "dft", "how": "Plane-wave PAW DFT, on the host's r²SCAN lattice, with the supercell fixed and all atoms free. Forms were relaxed from many starts and joined by climbing-image elastic bands, in r²SCAN at 420 eV, in 64 sites with 2×2×2 k-points. The search then went on from its low forms and hops in 216 sites with one mean-value k-point. In all it took 136 relaxations and 94 bands in r²SCAN. r²SCAN's barrier is from single points on the deciding structures, at 520 eV with 2×2×2 k-points. Those runs were made earlier, and aren't among the times below.", "known_error": "It missed 20 measured barriers in covalent semiconductors by 0.11 eV on average (at worst 0.75 too low).", "doubts": ["Some of these results are doubtful; see the notes after them."], "barrier_eV": 1.02, "notes_on_the_results": {"doubts": ["The lowest form's or the saddle's largest moves, in the smaller cell and then in HSE06, add up to over 0.8 Å, so HSE06's value is less sure. That was in the earlier runs, in which HSE06 also relaxed the structures."]}}, {"method": "HSE06", "program": "dft", "how": "r²SCAN's value, plus the change from r²SCAN to HSE06 in self-consistent single points, in 64 sites at 520 eV with 2×2×2 k-points.", "known_error": "It missed 20 measured barriers in covalent semiconductors by 0.14 eV on average (at worst 0.76 too low).", "barrier_eV": 0.99}, {"method": "RPA+ on r²SCAN's orbitals", "program": "dft", "how": "r²SCAN's value, plus the change from r²SCAN to exact exchange with random-phase correlation and a local short-range correction, evaluated once on r²SCAN's orbitals. That is for the whole cell of 64 sites at 500 eV, without the cores' correlation, at the one k-point (½, ½, 0).", "known_error": "It missed 19 measured barriers in covalent semiconductors by 0.11 eV on average (at worst 0.78 too low). Another k-point moved its change by up to 0.24 eV in a test with a small gap, and by 0.03 or less in four others.", "doubts": ["Some of these results are doubtful; see the notes after them."], "barrier_eV": 0.94, "each_run_with_its_scf": ["32.4 minutes on 32 vCPUs, with 26 GiB", "28.9 minutes on 32 vCPUs, with 26 GiB"], "notes_on_the_results": {"doubts": ["r²SCAN's gap at that k-point is only 0.48 eV in one structure, and the RPA is unsure at small gaps."]}}, {"method": "RPA+ on HSE06's orbitals", "program": "dft", "how": "HSE06's value, plus the change from HSE06 to exact exchange with random-phase correlation and a local short-range correction, evaluated once on HSE06's orbitals. That is for the whole cell of 64 sites at 500 eV, without the cores' correlation, at the one k-point (½, ½, 0).", "known_error": "It missed 20 measured barriers in covalent semiconductors by 0.11 eV on average (at worst 0.77 too low). Other k-points moved its change by up to 0.05 eV in five hops in Si and Ge.", "doubts": ["Some of these results are doubtful; see the notes after them."], "barrier_eV": 0.96, "each_run_with_its_scf": ["42.0 minutes on 32 vCPUs, with 33 GiB", "47.3 minutes on 32 vCPUs, with 33 GiB"], "notes_on_the_results": {"doubts": ["The program warned of gap_may_close, as given below."]}}, {"method": "CCSD(T) embedded in RPA+", "program": "dft", "how": "The value in RPA+ on HSE06's orbitals, plus the change when coupled cluster with singles, doubles and perturbative triples replaces it for a region around the defect, in the same cell and at the same k-point. It keeps about 8 to 11 virtual natural orbitals for each occupied one, with an MP2 correction for more. The rest of the crystal stays in RPA+.", "known_error": "It missed 20 measured barriers in covalent semiconductors by 0.11 eV on average (at worst 0.73 too low). A larger region or more virtual orbitals moved it by up to 0.03 eV in five simple closed-shell hops.", "why_null": "It wasn't run, since a region of whole shells, with all the nearest neighbours of the atoms that change, would have over about 48 occupied orbitals, the limit that was set for these machines' memory.", "barrier_eV": null}], "warnings_in_those_runs": {"gap_may_close": "In an SCF for embedding: The band gap may be spurious or overestimated because this calculation uses exact exchange with too few k-points."}, "structures": {"about": "r²SCAN's places in the smaller cell, in Å, of the atoms near the change, at the minimum and then at the saddle, where like atoms are paired by nearness. The saddle needn't lie beside the minimum, so the arrows needn't show a single hop, and an atom's periodic image may be nearer to the guest than the place that is shown.", "unit_cell_ang": [[5.675, 0.0, 0.0], [0.0, 5.675, 0.0], [0.0, 0.0, 5.675]], "supercell_ang": [[0.0, -11.35, 0.0], [-11.35, 0.0, 0.0], [0.0, 0.0, -11.35]], "atoms": ["Sn 0.00 0.00 0.00 → 0.65 0.77 0.68", "Ge -3.82 0.95 -2.09 → -2.93 0.08 -2.90", "Ge 1.46 1.56 1.48 → 2.30 2.41 2.33", "Ge -1.99 -0.84 -2.07 → -1.00 -0.88 -0.97", "Ge -4.36 1.54 -4.37 → -4.33 1.50 -4.30", "Ge -1.41 -1.41 -4.36 → -1.48 -1.36 -4.29", "Ge 2.80 2.92 -0.03 → 2.79 2.91 -0.10", "Ge 2.79 0.07 2.87 → 2.79 -0.02 2.82", "Ge -0.06 2.92 2.81 → -0.13 2.91 2.82", "Ge -4.44 -1.47 -1.33 → -4.32 -1.36 -1.45", "Ge -1.44 1.68 -1.42 → -1.49 1.55 -1.46", "Ge 1.45 -1.48 -1.56 → 1.44 -1.37 -1.46", "Ge -1.55 -1.44 1.49 → -1.49 -1.37 1.47", "Ge 1.36 4.31 4.22 → 1.33 4.35 4.26", "Ge 0.02 -2.88 -2.98 → -0.03 -2.81 -2.90", "Ge 4.21 1.48 4.25 → 4.23 1.45 4.26", "Ge 4.21 4.33 1.39 → 4.23 4.35 1.37", "Ge -2.89 -2.87 0.01 → -2.93 -2.81 0.00", "Ge -5.80 2.97 -2.95 → -5.73 2.91 -2.87", "Ge -5.80 0.09 0.02 → -5.73 0.06 -0.03", "Ge -2.95 2.98 0.02 → -2.92 2.92 -0.02"]}, "run_times": ["r²SCAN single point, in the DFT code, 2 runs (65 atoms): 34 to 40 s each on 16 vCPUs (AMD EPYC).", "HSE06 single point, in the DFT code, 2 runs (65 atoms): 170 to 196 s each on 16 vCPUs (AMD EPYC).", "RPA+ single point on r²SCAN's orbitals, in the DFT code, 2 runs (65 atoms): 1,738 to 1,945 s each on 32 vCPUs (AMD EPYC).", "RPA+ single point on HSE06's orbitals, in the DFT code, 2 runs (65 atoms): 2,519 to 2,840 s each on 32 vCPUs (AMD EPYC)."]}